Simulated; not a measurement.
{"formula": "Ba3Y2MoO9", "space_group": "P-3m1", "property": "lattice thermal conductivity", "of": {"temperature_K": 300}, "method": {"name": "harmonic phonons by finite displacements in r²SCAN", "program": "Our DFT code for the forces and phonopy 4.13 for the interpolation, with our own scripts for the force constants and sums", "known_error": "In our tests of r²SCAN, 11 of 136 crystals with a measured structure had an imaginary mode, and in 7 crystals whose lowest mode was at 20i to 73i cm⁻¹, VASP's lay within 9 cm⁻¹ of it."}, "notes": ["The remaining notes are on the crystal's structure and ground state.", "The gap in r²SCAN is typically 20 to 30% too narrow, by our tests."], "caution": "Some of these results are doubtful; see the notes after them.", "structure": {"cell": {"a": 6.036, "c": 7.364}, "sites": [["Ba", "1a", 0, 0, 0], ["Ba", "2d", "1/3", "2/3", 0.3155], ["Y", "2d", "1/3", "2/3", 0.8288], ["Mo", "1b", 0, 0, 0.5], ["O", "3e", 0.5, 0, 0], ["O", "6i", 0.1512, 0.8488, 0.6493]], "relaxed_in": "r²SCAN", "starting_structure": "a guess, made by putting other elements into another crystal's structure, and relaxing or resizing it with learned potentials"}, "values": {"conductivity_W_per_m_K": null}, "ground_state": {"method": "r²SCAN", "program": "our DFT code", "energy_above_hull_meV_per_atom": 9, "magnetic_order": "none"}, "notes_on_the_results": {"notes": ["No conductivity was calculated, since the Boltzmann equation needs every phonon to be real.", "There are imaginary modes at 4 of the 4 wavevectors that were calculated. The lowest calculated mode is 118i cm⁻¹ at A. It has 100% of its kinetic energy on O, and moves the atoms mostly perpendicular to c. O moves furthest. So the crystal would distort at 0 K, unless zero-point motion prevents it. Heat can make such a structure stable, which harmonic phonons can't show.", "The remaining notes are on the crystal's structure and ground state.", "The crystal lies 9 meV per atom above another structure of this formula, one built by analogy with a form of Ba₃Er₂MoO₉, in space group C2/c."]}, "run_times": {"this_property": ["Our DFT code, r²SCAN single point (15 atoms, 144 k-points): 19 s on 4 vCPUs (AMD EPYC).", "Our DFT code, r²SCAN single point, 56 runs: from 7 s (15 atoms, 144 k-points) to 46 s (30 atoms, 72 k-points) on 16 vCPUs, summing to 20 min.", "Our DFT code, r²SCAN DFPT permittivity and Born charges with their ground state (15 atoms, 100 k-points, further k-points of its own for the field's response): 18 s on 16 vCPUs (AMD EPYC).", "phonopy, phonon spectrum and thermal properties from given force constants (15 atoms): 9 s on 4 vCPUs (Intel Xeon).", "phonopy, phonon density of states from given force constants (15 atoms): 5 s on 4 vCPUs (Intel Xeon).", "Together these used 5.5 vCPU-hours."]}}